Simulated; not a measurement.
{"formula": "Ra2TeSe2", "space_group": "I4/mmm", "property": "Bader charges", "method": {"name": "r²SCAN+rVV10, with Bader's analysis of the density", "program": "our DFT code", "known_error": "In our tests on over 100 crystals, our DFT code's and VASP's mean charges of an element differed by 0.01 e in the median, and by about 0.3 e at most, in perchlorates, where our DFT code's match a calculation with all the electrons."}, "notes": ["A Bader charge is not an oxidation state: in a salt it's usually smaller, and in an alloy it also counts how the atoms share the space.", "Our own script averages the atoms' charges, and gives any maximum of the density on a bond between two like atoms of a non-metal or metalloid to those atoms.", "The values leave out spin–orbit coupling.", "The remaining notes are on the crystal's structure and ground state.", "Nearly all the compounds of Ra from which the hull is built are copies of like elements' compounds, so a missing competing phase is likelier than usual.", "The gap in r²SCAN+rVV10 is typically 20 to 30% too narrow, by our tests.", "With spin–orbit coupling a gap in r²SCAN+rVV10 is usually too narrow, so it needn't be nearer the real one than the gap without."], "values": {"mean_charges_e": {"Ra": 1.47, "Te": -0.57, "Se": -1.19}, "mean_basin_volumes_Å3": {"Ra": 32.1, "Te": 44.5, "Se": 36.7}}, "structure": {"cell": {"a": 4.655, "c": 16.801}, "sites": [["Ra", "4e", 0, 0, 0.3683], ["Te", "2a", 0, 0, 0], ["Se", "4e", 0, 0, 0.1701]], "relaxed_in": "r²SCAN+rVV10", "starting_structure": "a guess, made by putting other elements into another crystal's structure, with its cell estimated from like compounds, by learned potentials and a fit to DFT's volumes"}, "ground_state": {"method": "r²SCAN+rVV10", "program": "our DFT code", "energy_above_hull_meV_per_atom": 3, "magnetic_order": "none"}, "run_times": {"this_property": ["Our DFT code, r²SCAN+rVV10 single point with Bader charges (5 atoms, 243 k-points): 18 s on 4 vCPUs (Intel Xeon)."]}}